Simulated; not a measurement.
{"reaction": "Hf(N(CH3)2)3Cp + CH3OH → Hf(N(CH3)2)2(CH3O)Cp + HN(CH3)2", "what": "Protolysis in the gas: the CH3O of CH3OH takes the place of N(CH3)2 on Hf, and that leaves with its H.", "abbreviations": {"Cp": "cyclopentadienyl, C5H5"}, "about": "One reaction of two uncharged molecules in the gas. The first is a precursor for atomic layer or chemical vapour deposition, a fragment of one or the product of its earlier exchanges, and the other a co-reactant, etchant, by-product or radical that it may meet. Such reactions run where doses overlap, and are only analogues of those on a surface. The reaction was listed by rule, so the same pair may react faster in another way, and its molecules may never have been made. Each is taken as a monomer, though some, such as BH3 and many of Al's, dimerise. Formulas show which atoms are joined, and no multiple bonds.", "method": {"program": "PySCF 2.15.1, in Gaussian basis sets with density fitting. Elements beyond Kr have scalar-relativistic core potentials, and lighter ones no relativity.", "search": "The learned potential OrbMol-v2 searched each molecule's shapes, conformers and spins. It sought the path from random guesses with the bonds half made, and by drawing the free molecules together, and followed each saddle down on both sides. Isomers of one complex are taken to interconvert freely.", "structures": "The lowest few forms of each molecule and the lowest path's saddles were relaxed in ωB97X-D3(BJ), in def2-TZVP with def2-SVP on C and H. So were that path's intermediates, and the reactants' complex and the deepest one where the potential binds them by over 34 kJ/mol, in one whole spin. That functional also gave the harmonic vibrations (by finite differences), the dipoles, the Mayer bond orders and the Hirshfeld charges, whose free atoms are spherical, spin-restricted Hartree–Fock ones.", "energies": "Single points on those structures in def2-TZVPD, with no counterpoise correction. ωB97M-V is the main method, and each molecule has the spin that is lowest in it. Open shells are unrestricted, and so is a singlet saddle, pair's complex or molecule with a partly filled d shell, where ωB97X-D3(BJ) finds that lower. Those states were tested for stability only in that functional, from which the others start. The d⁰ molecules of Cr, Ru and Os were tested too, unless a doubt says otherwise, but are taken as open shells only where all four functionals prefer that by 8 kJ/mol or more, since exact exchange favours it. Other singlet molecules are restricted and untested. r²SCAN has no exact exchange, and usually puts barriers too low. Spin–orbit coupling is left out, but for the levels of free O, OH and halogen atoms, which are from separate first-order PBE0 runs in our DFT code.", "thermal_terms": "Ideal gases at 1 bar, of rigid rotors with unscaled harmonic vibrations, each in one conformer. The entropy of modes under about 100 cm⁻¹ is damped by Grimme's formula. All the methods share these terms.", "rates": "Transition-state theory from the free reactants over each saddle, with Eckart's tunnelling. That is in series with their meeting, as hard spheres 5 Å across, and with the products' parting, by detailed balance with such a meeting (or for a single product, with its falling apart at kT/h). They're forward rates, in the limit of high pressure, with any complex in a steady state. An error of 10 kJ/mol changes one eightfold at 300 °C. The shared entropies' error can be tenfold too, and isn't in the spread."}, "known_errors": ["Against measurements on small molecules, ωB97M-V missed three of our five marks. Its reaction enthalpies are off by 7 kJ/mol on average (8%) in 27 cases with no transition metal, which passed, and by 20 (24%) in 14 with one, which missed. Its 16 rates of abstraction are off threefold on average, which passed. Its 12 other rates are off twentyfold, and their changes between like cases by 106%, which missed. The worst are its only two of transition metals: Ti(NMe2)4 with NH3 is ten million times too slow, for no known reason, and Fe(CO)4 with H2, which changes spin, 20,000 times too fast. Its 20 activation energies are off by 7 kJ/mol (42%), which missed. In that order CCSD(T), which lacks that Ti case, is off by 6%, 16%, elevenfold, eightfold and 21%. Four more cases have no calculated rate. Nearly all the rates are of silanes and germanes, and none is of Mo, W, Ru, Rh or Ir, nor of an exchange between centres, a silylation, an addition to an oxo or a transfer of O.", "In 47 random cases with a rate, most of them small, a separate search from other random starts gave one over ten times higher in 1 (2%), by 300,000 times, and over ten times lower in 2.", "DFT refines only the potential's lowest saddle for a stage, unless that fails. "], "molecules": {"Hf(N(CH3)2)3Cp": {"spin": "singlet", "reacting_bonds": ["Hf–N 2.05 Å, order 1.04"], "charges_e": ["Hf +0.63"], "dipole_D": 0.23, "symmetry_number": 1}, "CH3OH": {"spin": "singlet", "reacting_bonds": ["H–O 0.96 Å, order 0.98"], "dipole_D": 1.78, "symmetry_number": 1}, "Hf(N(CH3)2)2(CH3O)Cp": {"spin": "singlet", "reacting_bonds": ["Hf–O 1.95 Å, order 1.03"], "charges_e": ["Hf +0.65"], "dipole_D": 0.8, "symmetry_number": 1}, "HN(CH3)2": {"spin": "singlet", "reacting_bonds": ["H–N 1.01 Å, order 0.98"], "dipole_D": 1.07, "symmetry_number": 1}}, "reaction_enthalpy_at_298_K_kJ_mol": {"ωB97M-V": -71.3, "PW6B95-D3(BJ)": -70.3, "PBE0-D3(BJ)": -69.4, "r²SCAN-D4": -73.7, "range": "4.3 kJ/mol, 6% of their mean size", "signs": "agree"}, "of_which_zero_point_kJ_mol": 2.2, "reaction_entropy_at_298_K_J_mol_K": 15.7, "ωB97M-V_reaction_free_energy_at_1_bar_kJ_mol": {"100 °C": -76.7, "200 °C": -77.6, "300 °C": -78.3, "400 °C": -78.8}, "paths": [{"whole_spin": "singlet", "tries": 224, "path": "The lowest found. A lower one may exist.", "stages": [{"saddle_between": "the reactants' complex and the products' complex, by descents on the potential, whose saddle is like this one", "imaginary_mode_cm-1": "222i", "enthalpy_over_the_free_reactants_at_298_K_kJ_mol": {"ωB97M-V": -25.8, "PW6B95-D3(BJ)": -21.2, "PBE0-D3(BJ)": -21.9, "r²SCAN-D4": -27.7, "range": "6.5 kJ/mol, 27% of their mean size", "signs": "agree"}, "of_which_zero_point_kJ_mol": 2.5, "entropy_at_298_K_J_mol_K": -196.0, "parting": ["Hf–N 2.25 Å, order 0.63", "H–O 1.07 Å, order 0.67"], "forming": ["Hf–O 2.37 Å, order 0.43", "H–N 1.50 Å, order 0.23"], "charge_on_the_first_reactants_atoms_e": 0.0, "structure_Å": "Hf 0.00 0.00 0.00; C 3.07 -0.92 -0.18; H 3.87 -1.43 0.40; H 2.57 -1.68 -0.79; H 3.57 -0.22 -0.88; N 2.12 -0.24 0.70; C 2.82 0.73 1.53; H 2.15 1.13 2.31; H 3.21 1.59 0.95; H 3.68 0.27 2.05; C 1.70 1.44 -2.09; H 2.24 1.63 -1.15; H 2.46 1.14 -2.85; H 1.28 2.41 -2.43; N 0.68 0.43 -1.91; C -0.08 0.25 -3.13; H 0.57 -0.09 -3.97; H -0.87 -0.50 -2.98; H -0.56 1.19 -3.46; C -2.67 -1.76 -0.74; H -2.94 -2.71 -0.23; H -3.00 -1.86 -1.80; H -3.27 -0.96 -0.28; N -1.26 -1.49 -0.64; C -0.47 -2.58 -1.17; H -0.62 -2.72 -2.26; H -0.69 -3.54 -0.68; H 0.61 -2.38 -1.04; C -0.94 2.32 -0.19; H -0.75 2.86 -1.12; C -0.10 2.31 0.95; H 0.84 2.86 1.06; C -0.70 1.47 1.93; H -0.29 1.23 2.91; C -1.89 0.95 1.39; H -2.56 0.24 1.88; C -2.04 1.47 0.07; H -2.85 1.25 -0.62; C 0.03 -2.77 2.09; H 0.16 -3.03 3.16; H -1.01 -2.96 1.80; H 0.68 -3.42 1.49; O 0.33 -1.40 1.88; H 1.33 -1.15 1.59"}], "lowest_complexes_found": [{"what": "the products' complex", "enthalpy_over_the_free_reactants_at_298_K_kJ_mol": {"ωB97M-V": -112.4, "PW6B95-D3(BJ)": -107.7, "PBE0-D3(BJ)": -98.2, "r²SCAN-D4": -106.5, "range": "14.2 kJ/mol, 13% of their mean size", "signs": "agree"}, "entropy_at_298_K_J_mol_K": -189.1, "parting": ["Hf–N 2.58 Å, order 0.23", "H–O 2.38 Å, order 0.00"], "forming": ["Hf–O 2.00 Å, order 0.94", "H–N 1.02 Å, order 0.94"], "charge_on_the_first_reactants_atoms_e": 0.14}, {"what": "the reactants' complex", "enthalpy_over_the_free_reactants_at_298_K_kJ_mol": {"ωB97M-V": -31.7, "PW6B95-D3(BJ)": -29.0, "PBE0-D3(BJ)": -30.8, "r²SCAN-D4": -31.4, "range": "2.7 kJ/mol, 9% of their mean size", "signs": "agree"}, "entropy_at_298_K_J_mol_K": -160.0, "parting": ["Hf–N 2.11 Å, order 0.83", "H–O 0.98 Å, order 0.90"], "forming": ["Hf–O 3.75 Å, order 0.06", "H–N 1.90 Å, order 0.06"], "charge_on_the_first_reactants_atoms_e": 0.07}]}], "rates": {"°C": [100, 200, 300, 400], "log10_rate_constant_cm3_per_molecule_and_s": {"ωB97M-V": [-13.0, -13.6, -13.9, -14.1], "PW6B95-D3(BJ)": [-13.7, -14.1, -14.3, -14.4], "PBE0-D3(BJ)": [-13.6, -14.0, -14.2, -14.4], "r²SCAN-D4": [-12.7, -13.3, -13.7, -13.9], "range": [1.0, 0.8, 0.6, 0.5]}, "ωB97M-V_log10_chance_per_collision": [-3.6, -4.2, -4.6, -4.8], "ωB97M-V_limited_at_300_°C_by": "a saddle", "ωB97M-V_tunnelling_factor_at_the_highest_saddle": [1.0, 1.0, 1.0, 1.0]}, "doubts": ["Some of these results are doubtful; see the notes after them."], "notes_on_the_results": {"doubts": ["DFT didn't confirm the potential's lowest saddle for a stage of the singlet path, so the one given is from its next, which was up to 39 kJ/mol higher.", "Its highest saddle lies below the free reactants in electronic energy, where transition-state theory overstates the rate. No barrier was sought on the way into the complex before it."]}, "run_times": ["search over shapes, conformers and spins, with the learned potential OrbMol-v2, 2 runs (34 to 38 atoms): 184 to 230 s each on 16 vCPUs (AMD EPYC).", "ωB97X-D3(BJ) relaxations and vibrations, and single points in four functionals, in PySCF, 2 runs (34 to 38 atoms): 7,535 to 7,710 s each on 16 vCPUs (AMD EPYC).", "search over shapes, conformers and spins, with the learned potential OrbMol-v2, 2 runs (6 to 10 atoms): 12 to 25 s each on 4 vCPUs (AMD EPYC).", "ωB97X-D3(BJ) relaxations and vibrations, and single points in four functionals, in PySCF, 2 runs (6 to 10 atoms): 31 to 95 s each on 4 vCPUs (AMD EPYC).", "search for a reaction's path, with the learned potential OrbMol-v2 (44 atoms): 2,385 s on 16 vCPUs (Intel Xeon).", "ωB97X-D3(BJ) saddle search and vibrations, and single points in four functionals, in PySCF (44 atoms): 36,953 s on 32 vCPUs (AMD EPYC).", "ωB97X-D3(BJ) relaxation of a complex, its vibrations, and single points in four functionals, in PySCF, 2 runs (44 atoms): 8,264 to 13,602 s each on 32 vCPUs (AMD EPYC).", "search for a reaction's path, with the learned potential OrbMol-v2 (44 atoms): 1,294 s on 32 vCPUs (Intel Xeon)."]}